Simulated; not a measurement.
{"subject": "Segregation of Ni to the Σ9 (221)[1-10] symmetric tilt boundary of Rh (fcc)", "series": ["Guests at the Σ9 (221)[1-10] symmetric tilt boundary of Rh (fcc), in which the guest changes", "Ni at the grain boundaries of Rh (fcc), in which the boundary changes", "Ni at the Σ9 (221)[1-10] symmetric tilt boundary of fcc metals, in which the host changes"], "method": "Plane-wave PAW r²SCAN, at a cutoff of 480 eV, with no spin–orbit coupling, zero-point energy or entropy. The periodic cell has 152 sites and one guest for every 0.87 nm² of the boundary, 9.7 Å from its images. Its size is fixed, and its second boundary, whose atoms are held, is 12.3 Å away. The learned potential PET-MAD proposed forms at the boundary from 21 starts. r²SCAN relaxed 6 of those forms, mostly the likeliest to be lowest. The perfect crystal, in a cell of 108 sites, was searched likewise. The starts had the guest both on sites and in holes, and an atom that it replaces goes to the perfect crystal. A guest beside a vacancy wasn't tried, and a large one may lie lower there. Relaxations ran to 0.015 eV/Å, looser than the program's default, on 4 k-points with a Gaussian smearing of 0.25 eV. Each energy is a single point on 28 k-points, at a smearing of 0.15 eV, with a search for lower electronic states, extrapolated to no smearing. In those the program solves a few k-points and interpolates to the rest, which isn't its default, and the search's trials take a coarser mesh. The other cells' meshes are about as dense. The other methods are such single points on r²SCAN's lowest structures, scaled to their own volume of Rh: PBEsol (360 eV, lengths × 0.9943) and RPBE (360 eV, lengths × 1.0142). Neighbours are an element's atoms up to 1.25 times as far as its nearest. A segregation energy is a form's energy less that of the guest's lowest form in the perfect crystal, so a negative one means that the boundary binds it. Whether the guest would dissolve or precipitate isn't tested.", "known_errors": "In our tests on 14 cases in metals, twice the area moved the lowest segregation energy by 0.04 eV on average (6% of the mean size, and at most 0.20 eV), and the change in the work of separation by 0.05 eV on average (5% of the mean size, and at most 0.39 eV). Harder searches on other potentials found a form over 0.05 eV lower, in the bulk or at the boundary, in none of 40 random cases, and on the faces in 1 of 40.", "lab_check": "This sort missed its lab check, of segregation energies in metals. Differences between guests' enthalpies in one metal were off by 0.43 eV, or 139% of their measured size. The median of three of our higher-energy boundaries stood for a polycrystal. Ours is the lowest site's energy at 0 K, while a measurement is made hot, and averages over many sites.", "clean_boundary": {"method": "r²SCAN", "crystal": "fcc", "sigma": 9, "disorientation_deg": 38.94, "energy_J_m2": 1.179, "excess_volume_A": 0.27, "work_of_separation_J_m2": 3.84, "roomiest_hole_radius_A": 2.08, "roomiest_hole_radius_in_the_bulk_A": 1.9, "repeat_in_coincidence_cells": 1, "found_by": "A search of 1,850 trials on interatomic potentials, ranked by the learned PET-MAD, varied the grains' slide, the boundary's number of atoms and its repeat, at the crystal's composition. r²SCAN relaxed the lowest candidates, and this is the lowest of those that ended soundly, or the simplest that ties with it."}, "doubts": ["Some of these results are doubtful; see the notes after them."], "in_the_perfect_crystal": [{"form": "in place of Rh", "r²SCAN": {"site_without_the_guest": {"neighbours": "12 Rh at a mean 2.69 Å", "Voronoi_volume_A3": 13.7}, "guest_to_neighbours_A": {"Rh": [2.67, 2.67, 2.67, 2.67, 2.67, 2.67, 2.67, 2.67, 2.67, 2.67, 2.67, 2.67]}, "guest_Voronoi_volume_A3": 13.4, "largest_move_of_the_host_A": 0.02, "guest_Bader_charge_e": 0.26, "guest_Hirshfeld_moment_muB": 0.87}, "PBEsol": {"guest_Hirshfeld_moment_muB": 0.0}, "RPBE": {"guest_Hirshfeld_moment_muB": 0.0}}], "at_the_boundary": [{"form": "in place of Rh, 3.0 Å from the plane (the tightest site)", "such_places_per_nm2": 9.23, "r²SCAN": {"site_without_the_guest": {"neighbours": "12 Rh at a mean 2.68 Å", "Voronoi_volume_A3": 13.6}, "guest_to_neighbours_A": {"Rh": [2.59, 2.62, 2.65, 2.65, 2.65, 2.65, 2.67, 2.67, 2.67, 2.67, 2.68, 2.68]}, "guest_Voronoi_volume_A3": 13.2, "largest_move_of_the_host_A": 0.05, "guest_Bader_charge_e": 0.24, "guest_Hirshfeld_moment_muB": 0.74, "segregation_energy_eV": -0.1}, "RPBE": {"guest_Hirshfeld_moment_muB": 0.0}}, {"form": "in place of Rh, 0.6 Å from the plane", "such_places_per_nm2": 9.23, "r²SCAN": {"site_without_the_guest": {"neighbours": "10 Rh at a mean 2.63 Å", "Voronoi_volume_A3": 14.1}, "guest_to_neighbours_A": {"Rh": [2.43, 2.57, 2.57, 2.57, 2.61, 2.61, 2.61, 2.62, 2.68, 2.68]}, "guest_Voronoi_volume_A3": 13.5, "largest_move_of_the_host_A": 0.07, "guest_Bader_charge_e": 0.18, "guest_Hirshfeld_moment_muB": 0.56, "segregation_energy_eV": -0.1}}, {"form": "in place of Rh, 1.1 Å from the plane (the roomiest site)", "such_places_per_nm2": 9.23, "r²SCAN": {"site_without_the_guest": {"neighbours": "10 Rh at a mean 2.66 Å", "Voronoi_volume_A3": 14.9}, "guest_to_neighbours_A": {"Rh": [2.46, 2.58, 2.59, 2.6, 2.62, 2.62, 2.67, 2.67, 2.7, 2.7]}, "guest_Voronoi_volume_A3": 14.3, "largest_move_of_the_host_A": 0.06, "guest_Bader_charge_e": 0.23, "guest_Hirshfeld_moment_muB": 0.61, "segregation_energy_eV": -0.06}}, {"form": "in place of Rh, 3.6 Å from the plane", "such_places_per_nm2": 9.23, "r²SCAN": {"site_without_the_guest": {"neighbours": "12 Rh at a mean 2.69 Å", "Voronoi_volume_A3": 13.8}, "guest_to_neighbours_A": {"Rh": [2.65, 2.65, 2.66, 2.67, 2.67, 2.67, 2.68, 2.68, 2.68, 2.68, 2.7, 2.7]}, "guest_Voronoi_volume_A3": 13.5, "largest_move_of_the_host_A": 0.04, "guest_Bader_charge_e": 0.29, "guest_Hirshfeld_moment_muB": 0.92, "segregation_energy_eV": -0.02}}, {"form": "in place of Rh, 2.4 Å from the plane", "such_places_per_nm2": 9.23, "r²SCAN": {"site_without_the_guest": {"neighbours": "11 Rh at a mean 2.67 Å", "Voronoi_volume_A3": 14.4}, "guest_to_neighbours_A": {"Rh": [2.62, 2.62, 2.64, 2.64, 2.64, 2.64, 2.67, 2.67, 2.67, 2.69, 2.69]}, "guest_Voronoi_volume_A3": 14.1, "largest_move_of_the_host_A": 0.04, "guest_Bader_charge_e": 0.23, "guest_Hirshfeld_moment_muB": 0.68, "segregation_energy_eV": -0.01}}, {"form": "in place of Rh, 1.7 Å from the plane", "such_places_per_nm2": 9.23, "r²SCAN": {"site_without_the_guest": {"neighbours": "12 Rh at a mean 2.74 Å", "Voronoi_volume_A3": 14.6}, "guest_to_neighbours_A": {"Rh": [2.63, 2.63, 2.64, 2.64, 2.66, 2.67, 2.67, 2.68, 2.68, 2.72, 2.72]}, "guest_Voronoi_volume_A3": 14.2, "largest_move_of_the_host_A": 0.04, "guest_Bader_charge_e": 0.22, "guest_Hirshfeld_moment_muB": 0.69, "segregation_energy_eV": 0.0}}], "lowest_form": {"segregation_energy_eV": {"r²SCAN": -0.1, "RPBE": -0.1}, "agreement": "The methods agree on the sign. In r²SCAN and RPBE the boundary binds the guest. They span 0.00 eV, or 0% of the largest."}, "cohesion": {"method": "The cell is parted at the weakest cut that was found for the clean boundary (others may be as weak) by 13 Å of vacuum, with a dipole correction, and relaxed. The change in the work of separation is the guest's energy on the faces less that in its lowest form at the boundary (Rice and Wang's measure), so a positive one strengthens it and a negative one embrittles it. This is ideal brittle parting, with no plasticity, and it matters only as far as the guest gathers there. r²SCAN relaxed 3 of the potential's forms on the faces.", "lab_check": "This sort passed its lab check, of the sign of a guest's effect on cohesion in metals. Most of those measurements are loose, and the size of the change is unchecked.", "doubts": ["Some of these results are doubtful; see the notes after them."], "with_the_guest_in_its_lowest_form_on_or_just_under_either_face": {"form": "in place of Rh, in the outermost plane of a face", "r²SCAN": {"site_without_the_guest": {"neighbours": "7 Rh at a mean 2.64 Å"}, "guest_to_neighbours_A": {"Rh": [2.46, 2.57, 2.57, 2.58, 2.58, 2.67, 2.68]}, "largest_move_of_the_host_A": 0.03, "guest_Bader_charge_e": 0.21, "guest_Hirshfeld_moment_muB": 1.03, "change_in_work_function_eV": -0.02, "segregation_energy_eV": -0.33}, "PBEsol": {"guest_Hirshfeld_moment_muB": 0.0}, "RPBE": {"guest_Hirshfeld_moment_muB": 0.53}, "change_in_work_of_separation_eV_per_guest": {"r²SCAN": -0.23, "RPBE": -0.14}, "at_this_coverage": {"r²SCAN": {"J_m2": -0.04, "percent_of_the_clean_work": -1.1}}, "agreement": "The methods agree on the sign. In r²SCAN and RPBE it lowers the work of separation of the boundary. They span 0.09 eV, or 39% of the largest."}, "with_the_guest_left_where_that_cut_finds_it": "That cut misses the guest, which stays 2.4 Å under a face.", "notes_on_the_results": {"doubts": ["In r²SCAN, on the faces, the cell without the guest is magnetic, which may be an artefact."]}}, "structure": {"about": "The lowest form at the boundary, relaxed in r²SCAN, in Å, from the guest outwards. The boundary is normal to z.", "cell": [[5.375, 8.062, 0.0], [-5.375, 8.062, 0.0], [0.0, 0.0, 24.61]], "atoms": "Ni 0.00 0.00 0.00; Rh 0.00 0.85 2.44; Rh 0.00 -0.91 -2.46; Rh -1.34 1.34 -1.85; Rh 1.34 1.34 -1.86; Rh 1.32 -1.29 1.91; Rh -1.32 -1.29 1.91; Rh 1.33 -2.24 -0.57; Rh -1.34 -2.24 -0.57; Rh -2.67 -0.01 0.02; Rh 2.67 -0.01 0.02; Rh 1.34 2.23 0.66; Rh -1.34 2.23 0.66; Rh 2.68 0.86 2.49; Rh -2.69 0.86 2.49; Rh 2.68 -0.91 -2.48; Rh -2.68 -0.91 -2.48; Rh 0.00 3.58 -1.21; Rh 0.00 -3.64 1.35; Rh 1.34 0.45 -4.36; Rh -1.34 0.45 -4.36; Rh 1.34 -3.13 -3.11; Rh -1.34 -3.13 -3.11; Rh 0.00 2.71 -3.75; Rh 0.00 4.42 1.35; Rh 0.00 -4.48 -1.21; Rh -4.03 1.34 -1.86; Rh 4.03 1.34 -1.86; Rh -2.69 3.59 -1.21; Rh 2.69 3.59 -1.21; Rh 4.03 -1.30 1.93; Rh -4.03 -1.30 1.93; Rh 2.69 -3.64 1.35; Rh -2.69 -3.64 1.35; Rh 1.34 0.40 4.71; Rh -1.34 0.40 4.71; Rh 0.00 2.72 4.12; Rh 1.34 -3.16 3.57; Rh -1.35 -3.16 3.57; Rh 0.00 -1.79 -5.02; Rh -2.69 2.70 -3.75; Rh 2.69 2.70 -3.75; Rh 2.69 2.74 4.13; Rh -2.69 2.74 4.13; Rh 0.00 -1.78 5.39; Rh 4.03 0.45 -4.36; Rh -4.03 0.45 -4.36; Rh 2.68 -1.79 -5.02; Rh -2.69 -1.79 -5.02; Rh 1.34 4.93 -3.11; Rh -1.35 4.93 -3.11; Rh 1.35 5.80 -0.57; Rh -1.35 5.80 -0.57; Rh 1.35 -5.82 0.67; Rh -1.35 -5.82 0.67; Rh 1.34 4.89 3.58; Rh -1.34 4.89 3.58; Rh 4.03 0.40 4.71; Rh -4.03 0.40 4.71; Rh 2.69 -1.78 5.40; Rh -2.69 -1.79 5.40; Rh 0.00 1.80 -6.25; Rh 0.00 -5.36 -3.75; Rh 0.00 -5.31 4.12; Rh 0.00 1.78 6.64; Rh 2.69 1.80 -6.26; Rh -2.69 1.80 -6.25; Rh -1.34 -0.46 -6.90; Rh 1.34 -0.46 -6.90; Rh -1.35 -4.02 -5.65; Rh 1.35 -4.02 -5.65; Rh 1.34 4.05 -5.66; Rh -1.34 4.05 -5.66; Rh 2.69 1.78 6.64; Rh -2.69 1.78 6.64; Rh 1.34 4.02 6.04; Rh -1.34 4.02 6.04; Rh 1.34 -4.04 6.04; Rh -1.35 -4.04 6.04; Rh -1.34 -0.45 7.28; Rh 1.34 -0.45 7.28; Rh 0.00 7.15 -2.48; Rh 0.00 -7.20 2.49; Rh 4.03 -0.46 -6.90; Rh -4.03 -0.46 -6.90; Rh 0.00 -2.64 -7.58; Rh 0.00 6.27 -5.02; Rh 0.00 8.05 0.03; Rh 0.00 6.28 5.40; Rh 4.03 -0.45 7.28; Rh -4.03 -0.45 7.28; Rh 0.00 -2.69 7.94; Rh -2.69 -2.64 -7.58; Rh 2.69 -2.64 -7.58; Rh 0.00 0.93 -8.72; Rh 2.69 -2.69 7.94; Rh -2.69 -2.69 7.94; Rh -1.34 3.09 -8.17; Rh 1.34 3.09 -8.17; Rh 0.00 -6.27 -6.26; Rh 0.00 -6.28 6.64; Rh -2.69 0.93 -8.72; Rh 2.69 0.93 -8.72; Rh 1.34 3.11 8.55; Rh -1.35 3.11 8.55; Rh 0.00 0.90 9.18; Rh 0.00 5.42 -7.58; Rh 0.00 5.38 7.94; Rh 2.69 0.90 9.19; Rh -2.69 0.90 9.19; Rh -1.34 -4.97 -8.17; Rh 1.34 -4.97 -8.17; Rh 1.34 -4.95 8.55; Rh -1.35 -4.95 8.55; Rh -1.34 -1.32 9.82; Rh 1.34 -1.32 9.82; Rh -1.34 -3.10 -9.81; Rh 1.34 -3.10 -9.81; Rh 0.00 -0.94 -10.37; Rh -4.03 -1.32 9.82; Rh 4.03 -1.32 9.82; Rh -2.69 -0.94 -10.37; Rh 2.69 -0.94 -10.37; Rh 0.00 -3.58 10.43; Rh 1.34 4.96 -9.81; Rh -1.34 4.96 -9.81; Rh -1.34 1.39 -10.95; Rh 1.34 1.39 -10.95; Rh 0.00 -7.13 -8.72; Rh 0.00 4.48 10.43; Rh 2.69 -3.58 10.43; Rh -2.69 -3.58 10.43; Rh 1.34 2.24 11.09; Rh -1.35 2.24 11.09; Rh 0.00 -7.17 9.18; Rh 0.00 0.01 11.73; Rh -4.03 1.39 -10.95; Rh 4.03 1.39 -10.95; Rh 2.69 0.01 11.73; Rh -2.69 0.01 11.73; Rh 0.00 3.58 -11.63; Rh 2.69 3.58 -11.63; Rh -2.69 3.58 -11.63; Rh 0.00 -4.48 -11.64; Rh 1.34 -2.23 -12.28; Rh -1.35 -2.23 -12.28; Rh 0.00 7.12 -10.37; Rh 1.34 -5.82 11.09; Rh -1.35 -5.82 11.09; Rh 1.34 5.83 -12.28; Rh -1.34 5.83 -12.28; Rh 0.00 -8.05 11.73"}, "notes_on_the_results": {"doubts": ["In PBEsol, at the boundary, there's no value. Another form or spin state lies over 0.05 eV below r²SCAN's lowest there, in that method."]}, "run_times": ["relaxations with the learned potential PET-MAD, which propose the guest's sites, 3 runs (108 to 152 atoms): 94 to 164 s each on 16 vCPUs (AMD EPYC, Intel Xeon).", "r²SCAN relaxation, 3 runs (108 to 109 atoms): 153 to 916 s each on 8 vCPUs (AMD EPYC).", "r²SCAN single point, with a search for lower electronic states, in the DFT code (108 atoms): 36 s on one H200.", "r²SCAN single point, with a search for lower electronic states, in the DFT code, 2 runs (108 to 152 atoms): 611 to 3,111 s each on 16 vCPUs (AMD EPYC, Intel Xeon).", "PBEsol stresses of the perfect crystal, for its lattice, in the DFT code (1 atoms): 6 s on 16 vCPUs (AMD EPYC).", "PBEsol single point, with a search for lower electronic states, in the DFT code (108 atoms): 27 s on one H200.", "PBEsol single point, with a search for lower electronic states, in the DFT code (108 atoms): 264 s on 8 vCPUs (AMD EPYC).", "RPBE stresses of the perfect crystal, for its lattice, in the DFT code (1 atoms): 5 s on 16 vCPUs (AMD EPYC).", "RPBE single point, with a search for lower electronic states, in the DFT code (108 atoms): 28 s on one H200.", "RPBE single point, with a search for lower electronic states, in the DFT code (108 atoms): 424 s on 8 vCPUs (AMD EPYC).", "r²SCAN relaxation, 8 runs (152 atoms): 237 to 2,499 s each on 16 vCPUs (AMD EPYC, Intel Xeon).", "r²SCAN single point, with a search for lower electronic states, in the DFT code, 10 runs (152 atoms): 45 to 84 s each on one H100.", "PBEsol single point, with a search for lower electronic states, in the DFT code, 5 runs (152 atoms): 23 to 35 s each on one H100.", "RPBE single point, with a search for lower electronic states, in the DFT code, 5 runs (152 atoms): 27 to 32 s each on one H100.", "r²SCAN relaxation, 5 runs (152 atoms): 30 to 43 s each on one H100."]}